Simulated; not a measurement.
{"film": "amorphous In–Ga–Zn oxide (In:Ga:Zn = 2:1:2)", "defect": "an oxygen vacancy", "series": "Oxygen vacancies in amorphous In–Ga–Zn oxide (In:Ga:Zn = 2:1:2), from site to site", "method": "Plane-wave PAW DFT in our DFT code, at the one k-point (¼, ¼, ¼) and at the film's own fixed lattice. r²SCAN found the structures, with the middle of a smooth cutoff at 330 eV in the searches and then at 540 eV. HSE06, DD-PBE0 and HISS are single points at those structures, at 510 eV. DD-PBE0 has 1/ε∞ = 0.265 of exact exchange, by the film's calculated ε∞, and HISS is a double range-separated hybrid. An even number of electrons was relaxed without spin, and then tested for a lower magnetic state in r²SCAN, but in the hybrids only at saddles with a narrow gap. \"HSE06, relaxed\" is no single point, but has each structure converged again in HSE06. At each charge DFT relaxed starting structures about the site, and for a full shell that stayed there a learned potential proposed more. The lowest form at the site was taken, which needn't be the lowest in the cell. Where hops were searched, it then settled, step by step, into any lower minimum that it reaches with its electrons kept, either over less than 0.2 eV or, if that minimum is no hop away, by a way no higher than its lowest hop. Values are for the settled form unless they say otherwise. A vacancy lies at that O site of the perfect film which is left over when all O are matched to those by the least movement, so it can move while trapped electrons stay on some of the same metals. An ionised one often settles at another site, and its main level then includes that move. Annealing, which wasn't done, would let an ionised one find lower sites and the glass close up further about it, and so raise its levels. A hop moves an O or H by over 1.5 Å to another site, or changes what an H is bonded to. It keeps any trapped electrons at every minimum and saddle on its way, and in r²SCAN has a barrier back of at least 0.15 eV. Its barrier is r²SCAN's highest saddle over the start, with no zero-point energy or correction for images. Where it has several, those within 0.1 eV of that one were tested too, and some lower ones, as where its prefactor is large. Its rate adds the waiting time over any of them that lengthens the wait by a quarter or more in some method. An untested one may still be the slowest. A rate is along that one way, and counts no time in any minimum but the start. A hop's end may fall further. A single hop may be undone, so these aren't the activation energies of diffusion. Climbing-image nudged elastic bands (NEBs) ran towards the likeliest neighbouring minima. A saddle was sought at each hump, and any that converged was relaxed down both sides, until saddles, or NEBs with no hump, joined the two ends, or a few rounds had run. The lowest hops found are given, with each sort of end in turn. Rates are from harmonic transition-state theory with quantum modes and no thermal expansion, times Skodje and Truhlar's tunnelling factor for a parabolic barrier. A prefactor is one saddle's rate divided by exp(−barrier/kT), so it includes the zero-point energy, which the barrier leaves out. Every method's rate has r²SCAN's prefactor, in which any other mode within 15 cm⁻¹ of zero counts as 15. The modes are the whole cell's, at the lower cutoff. Structures and charges are r²SCAN's. In, Ga and Zn count as bonded to O within 2.65, 2.35 and 2.5 Å, and to H within 2.45, 2.2 and 2.25. A bond to O is broken or made if it passes that by 0.15 Å on both sides. Coordinates are in Å from the O, the vacant site, the H or the middle of two H.", "film's_making": "The film is modelled by 7 cubic, periodic and stoichiometric cells of 161 atoms, with no surface and no hydrogen of their own. A learned potential cooled each from a melt, at 10 K/ps from 1,900 to 700 K, at no pressure. 1 more of this film's cells was dropped for beginning to crystallise. r²SCAN relaxed the cells to zero pressure, though a cube keeps a shear stress of about 1 GPa, and aged them: it put a vacancy (neutral, and +2) or a proton at each O, or a hydride beside each metal atom, relaxed, undid that and relaxed again, and kept any form that was over 0.04 eV lower with no O–O or metal–metal bond. A wider search can still find lower ones. A sputtered or ALD film isn't made so, and its structure may differ.", "known_errors": "At 34 sites r²SCAN's search was repeated with twice the effort and another seed. Of their 50 lowest barriers, 37 stayed within 0.05 eV. The rest moved by a median of 24%, and three several-fold, mostly as the defect began in another form. At the full cutoff and with opposite finite differences, 12 hops' r²SCAN prefactors moved by 0.08 of a decade (root mean square; 20%), but the harmonic approximation itself wasn't tested. Converged again in cells eight times as large, in r²SCAN at the lower cutoff, 61 barriers moved by 0.10 eV (root mean square; 12% of their mean), and most where the defect rearranges the film widely. Nine more had saddles whose filled level lay over r²SCAN's conduction edge or within 0.3 eV of it, and at least four of those ionised. Even with their electrons kept at the defect, the nine fell by 25% on average (17% in HSE06 at those structures), and two by over 75%. At the same structures, 31 r²SCAN barriers differed in VASP by 0.05 eV (root mean square; 6%). Against the RPA at the same structures, 36 barriers of defects with H were on average 12% lower in r²SCAN, and 7 to 8% in HSE06 and DD-PBE0, while HISS's scattered by 12%. For 24 of bare vacancies, the root mean square difference was 5% in HSE06 and DD-PBE0, 10% in r²SCAN and 14% in HISS. ", "lab_check": "We found no measured barrier or rate that is known to be this defect's, so these values are unchecked. Models of films' anneals and transistors' drift that were built on like calculations have missed their tests against measurements.", "cell": {"atoms": "In28 Ga14 Zn28 O91", "side_Å": 12.76, "film's_density_g/cm³": 6.03}, "site": "cell 5, site 159 (GaZn3), an O that was chosen at random, apart from its cell's others", "charges": [{"charge": "+2", "start": {"vacant_O_site_in_the_perfect_film,_which_isn't_the_chosen_one": {"its_metals_(and_how_many_O_each_has)": "Zn at 1.95 Å (4 O), Zn at 2.00 Å (4 O), Zn at 2.03 Å (5 O), In at 2.10 Å (5 O)", "Bader_charge_e": -1.28, "electron's_potential_energy_over_the_mean_at_O_eV": 0.16}}, "search": "22 relaxations at neighbouring places, 53 NEBs and 51 saddles, after pooling with another search in this cell", "hops": [{"hop": "the vacancy moves", "saddles_on_the_way": 2, "film's_change": {"furthest_move": "O by 2.65 Å", "move_over_0.5_Å": "5 O, 3 Zn and 2 In", "bonds_broken": "3 In–O, 1 Ga–O and 5 Zn–O", "bonds_made": "2 In–O and 5 Zn–O"}, "saddle": {"its_unstable_mode_moves_most": "O", "moving_O's_metals": "Ga at 1.79 Å (4 O), Zn at 1.89 Å (3 O), Zn at 2.07 Å (4 O)", "atoms_within_3.5_Å_of_the_moving_O_xyz": "O 0.00 0.00 0.00; Ga -0.39 -1.75 -0.12; Zn -0.47 1.69 0.70; Zn 2.06 0.00 0.20; O -0.06 -1.72 -1.95; In -0.07 0.25 -2.65; O 1.84 0.61 -1.82; O 1.71 0.98 1.83; O -1.59 -0.31 2.52; O 0.39 3.03 -0.43; O 0.99 -2.88 0.69; O -2.41 1.96 0.57; O -2.04 -2.41 0.21; Zn 0.48 0.46 3.12", "imaginary_wavenumber_cm⁻¹": 62}, "end": {"metals_about_the_emptied_site": "InGaZn2"}, "end_over_the_start_eV": {"r²SCAN": -0.6, "HSE06": -0.53, "DD-PBE0": -0.53, "HISS": -0.52, "HSE06, relaxed": -0.54}, "barrier_eV": {"r²SCAN": 0.54, "HSE06": 0.49, "DD-PBE0": 0.47, "HISS": 0.35, "HSE06, relaxed": 0.49}, "barrier's_range_across_methods": {"eV": 0.19, "percent_of_their_mean": 42}, "zero-point_change_eV": 0.01, "other_saddles_that_slow_it": [{"over_r²SCAN's_highest_eV": {"r²SCAN": -0.09, "HSE06": -0.03, "DD-PBE0": -0.02, "HISS": 0.07}, "imaginary_wavenumber_cm⁻¹": 50, "zero-point_change_eV": 0.0, "prefactor_THz": {"100 °C": 17.0, "250 °C": 19.0, "400 °C": 19.0}}], "rates": {"100 °C": {"prefactor_THz": 54.0, "log10_of_the_rate_per_second": {"r²SCAN": 6.3, "HSE06": 6.8, "DD-PBE0": 6.9, "HISS": 7.5, "HSE06, relaxed": 6.8}, "range_in_decades": 1.2}, "250 °C": {"prefactor_THz": 69.0, "log10_of_the_rate_per_second": {"r²SCAN": 8.4, "HSE06": 8.7, "DD-PBE0": 8.8, "HISS": 9.2, "HSE06, relaxed": 8.7}, "range_in_decades": 0.7}, "400 °C": {"prefactor_THz": 77.0, "log10_of_the_rate_per_second": {"r²SCAN": 9.6, "HSE06": 9.7, "DD-PBE0": 9.8, "HISS": 10.1, "HSE06, relaxed": 9.7}, "range_in_decades": 0.5}}, "notes": ["Its rates count the other saddle given too, while the barrier and the prefactor beside them are those of r²SCAN's highest alone. A height over it is from single points at both saddles, as the search left them, with spin tested only at a narrow gap. Relaxed HSE06 takes HSE06's."]}, {"hop": "the vacancy moves", "saddles_on_the_way": 3, "at_the_highest": "a rearrangement on the way", "film's_change": {"furthest_move": "O by 2.66 Å", "move_over_0.5_Å": "6 O, 5 Zn and 3 In", "bonds_broken": "3 In–O, 3 Ga–O and 6 Zn–O", "bonds_made": "4 In–O, 1 Ga–O and 5 Zn–O"}, "saddle": {"its_unstable_mode_moves_most": "O", "moving_O's_metals": "In at 2.02 Å (5 O), In at 2.04 Å (5 O), In at 2.05 Å (6 O)", "atoms_within_3.5_Å_of_the_moving_O_xyz": "O 0.00 0.00 0.00; In -0.23 0.25 -1.99; In 0.77 -0.97 1.62; In -1.48 1.23 0.71; Zn -0.66 -2.54 -0.36; O 1.43 -2.30 0.03; O -1.54 1.79 -1.41; O -0.48 0.38 2.72; O 2.04 0.08 -2.14; O -1.45 -1.57 -2.10; O -2.98 -0.71 0.47; O -0.89 -2.50 1.69; O -0.14 2.77 1.57; O 2.74 1.34 1.50; In 3.29 1.07 -0.54", "imaginary_wavenumber_cm⁻¹": 63}, "end": {"metals_about_the_emptied_site": "In2GaZn"}, "end_over_the_start_eV": {"r²SCAN": -0.43, "HSE06": -0.5, "DD-PBE0": -0.52, "HISS": -0.67}, "barrier_eV": {"r²SCAN": 0.69, "HSE06": 0.78, "DD-PBE0": 0.79, "HISS": 0.83}, "barrier's_range_across_methods": {"eV": 0.14, "percent_of_their_mean": 18}, "zero-point_change_eV": -0.04, "other_saddles_that_slow_it": [{"over_r²SCAN's_highest_eV": {"r²SCAN": -0.01, "HSE06": 0.01, "DD-PBE0": 0.01, "HISS": 0.06}, "imaginary_wavenumber_cm⁻¹": 94, "zero-point_change_eV": -0.05, "prefactor_THz": {"100 °C": 290.0, "250 °C": 280.0, "400 °C": 270.0}}], "rates": {"100 °C": {"prefactor_THz": 170.0, "log10_of_the_rate_per_second": {"r²SCAN": 4.7, "HSE06": 3.4, "DD-PBE0": 3.3, "HISS": 2.4}, "range_in_decades": 2.4}, "250 °C": {"prefactor_THz": 170.0, "log10_of_the_rate_per_second": {"r²SCAN": 7.4, "HSE06": 6.4, "DD-PBE0": 6.4, "HISS": 5.7}, "range_in_decades": 1.7}, "400 °C": {"prefactor_THz": 170.0, "log10_of_the_rate_per_second": {"r²SCAN": 8.9, "HSE06": 8.1, "DD-PBE0": 8.1, "HISS": 7.6}, "range_in_decades": 1.3}}, "notes": ["At the saddle, a run in relaxed HSE06 failed.", "At the end, relaxing in HSE06 led to another structure, with a move of 1.0 Å, so that has no value.", "Its rates count the other saddle given too, while the barrier and the prefactor beside them are those of r²SCAN's highest alone. A height over it is from single points at both saddles, as the search left them, with spin tested only at a narrow gap."]}, {"hop": "the vacancy moves", "saddles_on_the_way": 3, "at_the_highest": "a rearrangement on the way", "film's_change": {"furthest_move": "O by 2.25 Å", "move_over_0.5_Å": "9 O, 4 Zn and 3 In", "bonds_broken": "3 In–O, 2 Ga–O and 5 Zn–O", "bonds_made": "4 In–O, 1 Ga–O and 5 Zn–O"}, "saddle": {"its_unstable_mode_moves_most": "O", "moving_O's_metals": "Ga at 1.80 Å (4 O), Zn at 1.91 Å (5 O), Zn at 1.99 Å (4 O)", "atoms_within_3.5_Å_of_the_moving_O_xyz": "O 0.00 0.00 0.00; Ga 1.50 0.04 -0.99; Zn -0.45 1.58 0.97; Zn -1.81 -0.39 -0.74; O -2.45 1.02 0.46; O -2.26 -1.70 0.63; O 1.34 -1.33 -2.22; O 3.01 -0.11 0.10; O 1.87 2.09 1.15; O 1.93 1.63 -1.84; In -0.57 -2.62 1.61; Zn 2.59 0.45 1.93; Zn -2.61 -0.37 1.99; Zn -0.22 -0.86 -3.29; O -2.13 -0.48 -2.62; O -1.12 -1.03 3.12; O -0.51 1.87 2.90", "imaginary_wavenumber_cm⁻¹": 75}, "end": {"metals_about_the_emptied_site": "GaZn3"}, "end_over_the_start_eV": {"r²SCAN": -0.72, "HSE06": -0.58, "DD-PBE0": -0.57, "HISS": -0.47, "HSE06, relaxed": -0.57}, "barrier_eV": {"r²SCAN": 0.73, "HSE06": 0.81, "DD-PBE0": 0.81, "HISS": 0.91, "HSE06, relaxed": 0.8}, "barrier's_range_across_methods": {"eV": 0.18, "percent_of_their_mean": 22}, "zero-point_change_eV": -0.01, "rates": {"100 °C": {"prefactor_THz": 6.4, "log10_of_the_rate_per_second": {"r²SCAN": 2.9, "HSE06": 1.9, "DD-PBE0": 1.8, "HISS": 0.5, "HSE06, relaxed": 2.0}, "range_in_decades": 2.4}, "250 °C": {"prefactor_THz": 6.3, "log10_of_the_rate_per_second": {"r²SCAN": 5.7, "HSE06": 5.0, "DD-PBE0": 5.0, "HISS": 4.0, "HSE06, relaxed": 5.1}, "range_in_decades": 1.7}, "400 °C": {"prefactor_THz": 6.2, "log10_of_the_rate_per_second": {"r²SCAN": 7.3, "HSE06": 6.7, "DD-PBE0": 6.7, "HISS": 6.0, "HSE06, relaxed": 6.8}, "range_in_decades": 1.4}}}]}, {"charge": "0", "start": {"vacant_O_site_in_the_perfect_film": {"its_metals_(and_how_many_O_each_has)": "Ga at 1.90 Å (5 O), Zn at 2.05 Å (4 O), Zn at 2.05 Å (5 O), Zn at 2.05 Å (4 O)", "Bader_charge_e": -1.28, "electron's_potential_energy_over_the_mean_at_O_eV": 0.01}, "trapped_electrons": {"of_the_highest_filled_level": "Zn with 3 O has 19% (and gains 0.53 e), Ga with 3 O has 17% (and gains 0.61 e)", "closest_of_those_metals": "Zn–Ga at 2.46 Å, against 3.54 in the perfect film"}}, "search": "14 relaxations at neighbouring places, 10 NEBs and 15 saddles", "ionising": "It can give electrons to the conduction band. In r²SCAN the lowest such way found has its top 0.20 eV over the start. That is only an upper bound, and has no rate, since the band lies well over its true edge at this k-point.", "hops": "None with a converged saddle and its electrons trapped all the way was found within about 3.5 eV, which doesn't show that there is none."}], "note_on_the_runs": "A run of rough relaxations has up to four, with the time of all and the steps of the longest.", "run_times": ["rough r²SCAN relaxations of a search, in our DFT code, 11 runs (160 atoms): 56 to 448 s each on 8 vCPUs (AMD EPYC).", "rough r²SCAN bands, with their saddles and descents, in our DFT code, 63 runs (160 atoms): 173 to 1,638 s each on 8 vCPUs (AMD EPYC, Intel Xeon).", "a rough r²SCAN saddle and its descents, in our DFT code, 2 runs (160 atoms): 507 to 1,362 s each on 4 vCPUs (AMD EPYC 9755, Intel Xeon).", "r²SCAN saddle search and single point, in our DFT code, 4 runs (160 atoms): 171 to 318 s each on 8 vCPUs (AMD EPYC).", "single points in HSE06, DD-PBE0, HISS, with the search for lower states, in our DFT code, 6 runs (160 atoms): 37 s each on one H100.", "HSE06 saddle search and single point, in our DFT code, 2 runs (160 atoms): 26 to 29 s each on one H100.", "r²SCAN relaxation and single point, in our DFT code, 3 runs (160 atoms): 150 to 257 s each on 8 vCPUs (AMD EPYC, Intel Xeon).", "HSE06 relaxation and single point, in our DFT code, 3 runs (160 atoms): 22 to 25 s each on one H100.", "the whole cell's rough r²SCAN force constants, by finite differences, in our DFT code (160 atoms): 163 s on one H200.", "the whole cell's rough r²SCAN force constants, by finite differences, in our DFT code, 5 runs (160 atoms): 157 to 202 s each on one H100.", "single points in r²SCAN, HSE06, DD-PBE0, HISS, with the search for lower states, in our DFT code, 4 runs (160 atoms): 38 to 39 s each on one H100."]}